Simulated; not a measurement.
{"subject": "Segregation of La in place of Hf, at charge -1, to the (100) twin boundary of HfO2 (monoclinic)", "series": ["Guests in place of Hf at the (100) twin boundary of HfO2 (monoclinic), in which the guest or its charge changes", "La in place of Hf, at charge -1, at the grain boundaries of HfO2 (monoclinic), in which the boundary changes"], "method": "Plane-wave PAW r²SCAN, at a cutoff of 540 eV, with no spin–orbit coupling, zero-point energy or entropy. The periodic cell has 288 sites and one guest for every 1.10 nm² of the boundary, 10.6 Å from its images. Its size is fixed, and its second boundary is 15.1 Å away. The learned potential PET-MAD proposed forms at the boundary from 26 starts, and another from 20 more. r²SCAN relaxed 4 of those forms, mostly the likeliest to be lowest, and then 3 distortions of its lowest. The perfect crystal, in a cell of 240 sites, was searched likewise. Throughout, the perfect crystal included, the guest replaces one Hf atom. It may prefer another sort of site, which isn't compared here. A guest beside a vacancy wasn't tried, and a large one may lie lower there. Relaxations ran to 0.015 eV/Å, looser than the program's default, on 2 k-points with a Gaussian smearing of 0.01 eV. Each energy is a single point, with a search for lower electronic states, extrapolated to no smearing. The other cells' meshes are about as dense. The other methods are such single points on r²SCAN's lowest structures, scaled to their own volume of HfO2: HSE06 (510 eV, lengths × 1), DD-PBE0 (510 eV, lengths × 1.001) and PBEsol (510 eV, lengths × 0.9974). DD-PBE0 is the dielectric-dependent hybrid, with 22.0% of exact exchange, from r²SCAN's ε∞ of the crystal. The hybrids' search is the program's lighter one, without its test of stability. The cell's charge is fixed, on a uniform background. No energy or level is corrected for its images, whose effect only partly cancels between sites, and the boundary has no space charge of its own. Levels are one-electron energies, averaged over the k-points and counted from the perfect crystal's valence edge in the same method. Up to four near the gap are listed, if they lie in it or have a fifth of their weight near the guest. Neighbours are an element's atoms up to 1.25 times as far as its nearest. A segregation energy is a form's energy less that of the guest's lowest form in the perfect crystal, so a negative one means that the boundary binds it. For that, the perfect crystal's form was copied to places in the middle of a grain of the same cell and relaxed there, and their mean is the zero. The other methods take one copy, and are corrected by how far that lies from the mean in r²SCAN. Whether the guest would dissolve or precipitate isn't tested.", "known_errors": "In our tests on 5 cases in oxides, twice the area moved the lowest segregation energy by 0.07 eV on average (12% of the mean size, and at most 0.29 eV). Harder searches on other potentials found a form over 0.05 eV lower, in the bulk or at the boundary, in none of 12 random cases.", "lab_check": "Our segregation energies in oxides have no lab check, as we found no usable measurement.", "clean_boundary": {"method": "r²SCAN", "crystal": "monoclinic", "disorientation_deg": 180.0, "energy_J_m2": 0.073, "excess_volume_A": 0.02, "work_of_separation_J_m2": 3.77, "roomiest_hole_radius_A": 2.03, "roomiest_hole_radius_in_the_bulk_A": 2.03, "repeat_in_coincidence_cells": 1, "found_by": "A search of 1,603 trials on interatomic potentials, ranked by the learned PET-MAD, varied the grains' slide, the boundary's number of atoms and its repeat, at the crystal's composition. r²SCAN relaxed the lowest candidates, and this is the lowest of those that ended soundly, or the simplest that ties with it."}, "gap_of_the_perfect_crystal_eV": {"r²SCAN": 4.59, "HSE06": 5.68, "DD-PBE0": 6.15, "PBEsol": 4.0}, "in_the_perfect_crystal": [{"form": "in place of Hf", "r²SCAN": {"site_without_the_guest": {"neighbours": "7 O at a mean 2.15 Å", "Voronoi_volume_A3": 9.2}, "guest_to_neighbours_A": {"O": [2.24, 2.26, 2.32, 2.4, 2.43, 2.44, 2.45]}, "guest_Voronoi_volume_A3": 12.3, "largest_move_of_the_host_A": 0.29, "guest_Bader_charge_e": 2.14, "levels": [{"eV": -0.04, "filling": 1.0, "share_on_the_guest": 0.01, "share_within_3.2_A": 0.21}, {"eV": -0.01, "filling": 1.0, "share_on_the_guest": 0.02, "share_within_3.2_A": 0.32}]}}], "in_a_grains_middle": [{"form": "in place of Hf", "r²SCAN": {"site_without_the_guest": {"neighbours": "7 O at a mean 2.15 Å", "Voronoi_volume_A3": 9.2}, "guest_to_neighbours_A": {"O": [2.24, 2.27, 2.32, 2.41, 2.43, 2.44, 2.45]}, "guest_Voronoi_volume_A3": 12.4, "largest_move_of_the_host_A": 0.33, "guest_Bader_charge_e": 2.14, "levels": [{"eV": 0.0, "filling": 1.0, "share_on_the_guest": 0.02, "share_within_3.2_A": 0.25}, {"eV": 0.05, "filling": 1.0, "share_on_the_guest": 0.02, "share_within_3.2_A": 0.29}, {"eV": 0.09, "filling": 1.0, "share_on_the_guest": 0.02, "share_within_3.2_A": 0.24}], "copies_from_their_mean_eV": [0.0, 0.0, 0.0, 0.0]}, "HSE06": {"levels": [{"eV": -0.13, "filling": 1.0, "share_on_the_guest": 0.02, "share_within_3.2_A": 0.28}, {"eV": 0.0, "filling": 1.0, "share_on_the_guest": 0.02, "share_within_3.2_A": 0.29}, {"eV": 0.05, "filling": 1.0, "share_on_the_guest": 0.02, "share_within_3.2_A": 0.27}, {"eV": 0.1, "filling": 1.0, "share_on_the_guest": 0.01, "share_within_3.2_A": 0.22}]}}], "at_the_boundary": [{"form": "in place of Hf, 1.1 Å from the plane", "such_places_per_nm2": 14.58, "r²SCAN": {"site_without_the_guest": {"neighbours": "7 O at a mean 2.15 Å", "Voronoi_volume_A3": 9.3}, "guest_to_neighbours_A": {"O": [2.24, 2.27, 2.37, 2.37, 2.41, 2.45, 2.46]}, "guest_Voronoi_volume_A3": 12.5, "largest_move_of_the_host_A": 0.33, "guest_Bader_charge_e": 2.14, "levels": [{"eV": 0.0, "filling": 1.0, "share_on_the_guest": 0.02, "share_within_3.2_A": 0.25}, {"eV": 0.05, "filling": 1.0, "share_on_the_guest": 0.02, "share_within_3.2_A": 0.27}, {"eV": 0.09, "filling": 1.0, "share_on_the_guest": 0.01, "share_within_3.2_A": 0.23}], "segregation_energy_eV": -0.13}, "HSE06": {"levels": [{"eV": 0.0, "filling": 1.0, "share_on_the_guest": 0.02, "share_within_3.2_A": 0.27}, {"eV": 0.05, "filling": 1.0, "share_on_the_guest": 0.02, "share_within_3.2_A": 0.26}, {"eV": 0.1, "filling": 1.0, "share_on_the_guest": 0.01, "share_within_3.2_A": 0.22}]}}, {"form": "in place of Hf, 3.9 Å from the plane", "such_places_per_nm2": 14.58, "r²SCAN": {"site_without_the_guest": {"neighbours": "7 O at a mean 2.15 Å", "Voronoi_volume_A3": 9.2}, "guest_to_neighbours_A": {"O": [2.24, 2.26, 2.32, 2.41, 2.43, 2.44, 2.45]}, "guest_Voronoi_volume_A3": 12.3, "largest_move_of_the_host_A": 0.3, "guest_Bader_charge_e": 2.14, "levels": [{"eV": -0.11, "filling": 1.0, "share_on_the_guest": 0.02, "share_within_3.2_A": 0.31}, {"eV": 0.0, "filling": 1.0, "share_on_the_guest": 0.02, "share_within_3.2_A": 0.25}, {"eV": 0.05, "filling": 1.0, "share_on_the_guest": 0.02, "share_within_3.2_A": 0.3}, {"eV": 0.11, "filling": 1.0, "share_on_the_guest": 0.01, "share_within_3.2_A": 0.23}], "segregation_energy_eV": 0.0}}], "lowest_form": {"segregation_energy_eV": {"r²SCAN": -0.13, "HSE06": -0.12, "DD-PBE0": -0.12, "PBEsol": -0.11}, "agreement": "The methods agree on the sign. In r²SCAN, HSE06, DD-PBE0 and PBEsol the boundary binds the guest. They span 0.02 eV, or 15% of the largest."}, "structure": {"about": "The lowest form at the boundary, relaxed in r²SCAN, in Å, from the guest outwards. The boundary is normal to z.", "cell": [[10.363, 5.295, 0.0], [0.0, 10.59, 0.0], [0.0, 0.0, 30.297]], "atoms": "La 0.00 0.00 0.00; O -0.96 -0.07 -2.02; O 1.84 0.85 -1.01; O -1.56 -1.47 1.02; O -1.57 1.38 1.13; O 0.74 -2.01 -1.10; O 1.21 -1.48 1.52; O 1.31 1.38 1.57; Hf -0.33 -1.87 -2.81; Hf 2.31 2.57 0.04; Hf -2.54 -0.10 2.38; Hf -0.32 2.58 2.36; Hf 2.68 -0.09 2.31; Hf 2.23 -2.76 0.04; O -1.84 2.57 -1.68; Hf -0.34 -2.74 2.32; O 0.72 3.40 -0.98; O -0.97 0.81 3.41; O -1.87 -2.70 -1.72; O -3.50 0.78 -0.98; Hf -2.53 0.84 -2.79; O 1.25 -0.48 -3.65; Hf -2.94 2.56 0.07; Hf 2.73 0.85 -2.77; Hf -2.93 -2.76 0.06; O 3.75 -1.39 0.90; O 3.84 1.26 0.90; O -1.44 3.93 0.92; O -1.82 -1.80 3.45; O 1.15 3.93 1.46; O 1.14 2.17 -3.62; O -1.39 -4.05 0.91; O 1.62 -0.05 4.08; Hf -0.33 3.46 -2.74; O 1.17 -4.06 1.45; O -4.07 1.24 1.44; O -4.07 -1.39 1.48; O -1.46 -0.62 -4.32; O 3.33 -2.70 -1.72; O 4.28 -0.03 -1.75; O 3.35 2.67 -1.75; O -1.38 2.06 -4.15; O -4.44 -1.83 -0.99; O 0.72 2.61 4.12; O 0.74 -2.71 4.08; O 1.16 -3.14 -3.67; Hf 0.09 0.74 -5.00; Hf -5.09 -0.09 0.05; O 3.37 -1.80 3.40; Hf 0.09 5.19 0.06; Hf 0.10 0.83 5.12; O -1.83 3.51 3.40; O -3.96 -0.45 -3.65; O 4.18 0.84 3.38; O -3.60 -0.06 4.10; O -1.37 -3.27 -4.16; O 3.75 3.92 0.91; O 3.76 -0.60 -4.17; O -1.01 -4.45 3.39; O -0.95 -5.36 -1.72; Hf -2.48 -4.47 -2.74; O -3.55 -4.51 -0.99; Hf 2.27 -1.89 -5.02; O -3.98 -4.04 1.46; Hf 4.84 -1.82 -2.75; Hf 2.25 -1.80 5.10; O -4.05 2.20 -3.64; O 3.34 3.49 3.38; Hf 4.84 2.55 2.32; Hf 4.83 -2.74 2.31; O 3.83 2.07 -4.17; Hf -2.92 -1.89 -5.04; O 1.23 4.81 -3.62; O -1.38 -0.45 6.01; Hf -2.93 -1.81 5.14; O 0.76 -1.00 -6.08; O -4.03 -3.11 -3.63; Hf 2.67 5.21 2.31; O 1.67 6.02 -0.99; Hf -2.50 -5.39 2.31; Hf 2.26 3.40 -5.00; O 1.62 1.64 -6.05; O 3.81 -3.24 -4.16; O -4.43 2.58 4.06; O -1.47 2.20 5.99; Hf 2.26 3.49 5.11; O -4.44 -2.70 4.08; Hf 4.88 3.49 -2.76; O 1.14 -0.59 6.52; Hf -2.91 3.42 -5.01; Hf 0.12 -4.55 -5.01; Hf 0.09 -4.45 5.11; O 1.60 5.24 4.07; Hf -2.94 3.49 5.11; O -0.95 0.79 -6.79; O -1.46 -3.10 6.00; O 1.22 2.06 6.53; O 4.27 5.28 -1.74; O 3.81 -0.44 5.99; Hf -5.09 0.77 -5.02; O -3.56 1.65 -6.06; Hf 2.70 6.12 -2.74; O 1.62 -3.65 -6.08; Hf -5.11 0.85 5.12; O -1.86 -1.88 -6.80; O 3.74 4.71 -4.15; O -1.44 -5.90 -4.15; O 1.21 -3.24 6.52; O 3.72 2.20 5.99; Hf -5.09 -5.40 0.04; O 0.75 4.29 -6.06; O -4.44 -1.00 -6.07; O 3.76 6.55 0.92; Hf -0.34 -1.88 7.37; O -3.59 -5.35 4.07; O 3.72 -3.09 5.99; O -4.05 -0.58 6.53; O 3.34 -1.87 -6.78; O -1.85 3.43 -6.77; Hf -2.50 0.78 7.37; O -3.94 -5.75 -3.63; Hf -0.33 -0.98 -7.80; Hf 2.69 0.77 7.37; O -3.98 2.06 6.51; O -3.56 -3.66 -6.07; O -4.02 -6.69 1.46; O 4.22 0.78 -6.77; O 1.14 4.71 6.51; Hf -0.34 3.42 7.36; O 4.16 6.14 3.39; O -0.97 -4.52 -6.77; O 3.33 3.43 -6.77; O -3.97 -3.24 6.52; Hf -2.48 1.66 -7.79; Hf 2.69 1.66 -7.79; O -1.38 -5.74 5.99; Hf -5.07 -4.54 -5.01; Hf -5.09 -4.46 5.10; O -4.46 -7.15 -1.00; O 3.80 4.85 5.99; O -0.99 1.66 8.42; O -1.85 -0.98 8.42; O 1.23 0.38 -8.68; Hf -0.33 4.31 -7.80; Hf -2.48 -3.64 -7.81; Hf -2.50 -4.52 7.37; Hf 4.84 -1.87 7.37; Hf 2.69 -3.63 -7.81; O 1.14 -2.27 -8.68; O 3.33 -0.98 8.42; O -0.99 -3.63 8.42; Hf 4.85 -0.98 -7.80; O 1.14 3.02 -8.67; O 1.61 0.79 9.12; O -1.45 0.24 -9.20; O 0.74 -1.86 9.12; Hf 4.84 3.42 7.37; O -3.96 0.37 -8.67; O 4.20 1.66 8.42; O -1.37 -2.42 -9.21; O -1.85 4.31 8.42; O -4.05 -5.88 6.51; O -1.37 2.88 -9.20; O 0.73 3.44 9.12; O -4.43 -6.29 -6.06; O -3.57 0.79 9.12; O -4.04 -2.27 -8.68; Hf 2.68 6.07 7.37; O 3.74 0.24 -9.19; O 3.33 4.31 8.41; O 4.21 6.07 -6.78; O -4.04 3.02 -8.67; Hf 4.85 4.31 -7.80; Hf 0.10 1.60 -10.05; O 3.81 -2.41 -9.20; Hf 0.10 1.67 10.15; O -4.45 -1.86 9.12; Hf 2.26 -1.05 -10.05; O 3.81 2.88 -9.19; O 1.22 5.67 -8.68; Hf 2.25 -0.97 10.15; Hf -2.92 -1.05 -10.05; O -1.44 -5.06 -9.20; Hf -2.93 -0.97 10.15; Hf 0.10 -3.70 -10.06; O -3.96 -4.92 -8.68; Hf 0.10 -3.62 10.15; O -3.57 -4.51 9.12; O 1.61 6.08 9.12; O -1.37 0.39 11.02; O 0.75 -0.16 -11.10; Hf 2.26 4.24 -10.05; Hf 2.25 4.32 10.15; O -1.46 -2.26 11.02; O 3.73 5.53 -9.20; Hf -5.08 1.60 -10.05; Hf -5.09 1.67 10.15; O 1.61 2.49 -11.10; O -1.46 3.03 11.02; O 1.61 -2.80 -11.11; O 1.14 0.25 11.55; O 3.81 0.39 11.02; O 4.20 6.96 8.41; O 3.72 -2.26 11.02; Hf -5.08 -3.70 -10.05; O 1.22 -2.40 11.55; Hf -5.09 -3.62 10.15; O -3.57 2.49 -11.10; O -0.99 1.61 -11.79; O -4.43 -0.16 -11.10; O 1.21 2.89 11.55; O -1.84 -1.04 -11.80; O -3.57 -2.80 -11.11; O 3.72 3.03 11.02; O -1.37 -4.91 11.02; O -4.05 0.25 11.55; Hf -2.92 -6.35 -10.05; O 0.75 5.14 -11.11; Hf -2.93 -6.27 10.15; O 3.35 -1.04 -11.80; O -0.99 -3.69 -11.80; O -4.45 -7.16 9.12; O -3.97 -2.40 11.55; Hf -0.34 -1.04 12.41; O -3.97 2.89 11.55; O 4.19 1.61 -11.79; O -1.83 4.26 -11.79; Hf -2.49 1.61 12.40; Hf 2.69 1.61 12.41; Hf -0.33 -0.11 -12.84; O 1.14 5.54 11.55; O 3.81 5.68 11.02; O 3.35 4.26 -11.79; Hf -0.34 4.25 12.41; O -4.43 -5.45 -11.11; Hf -2.49 -3.69 12.41; Hf 2.69 -3.69 12.41; O -4.05 -5.05 11.55; Hf -2.49 2.54 -12.84; Hf 4.85 -1.04 12.41; Hf 2.69 2.54 -12.84; Hf -2.49 -2.76 -12.84; Hf 2.69 -2.76 -12.84; O -1.84 -0.15 13.45; O -0.98 2.50 13.45; Hf 4.85 -0.11 -12.84; O -0.98 -2.80 13.45; O 1.19 1.19 -13.70; O 1.16 -1.46 -13.70; O 3.34 -0.15 13.45; Hf -0.33 -5.40 -12.84; Hf 4.85 4.25 12.41; O 0.75 -1.03 14.14; O 1.16 3.83 -13.70; O 4.20 6.91 -11.79; O 4.20 2.50 13.45; O -3.99 1.19 -13.70; O 1.60 1.61 14.14; O -4.02 -1.46 -13.70; O 1.19 -4.11 -13.70; O -1.40 1.19 -14.24; O 4.20 -2.80 13.45; O -1.43 -1.46 -14.25; O -1.84 -5.44 13.45; Hf 4.85 5.19 -12.84; O -3.58 1.61 14.14; O 1.60 -3.68 14.14; O 3.34 5.15 13.45; O 3.79 1.19 -14.25; O 0.75 4.26 14.14; O 3.75 -1.46 -14.25; O -1.43 3.84 -14.25; O -3.99 -4.11 -13.70; O -4.43 -1.03 14.14; O -1.40 -4.11 -14.25; O -3.58 -3.68 14.14; O 3.75 3.84 -14.24; Hf 2.26 -0.11 -15.10; Hf 0.10 2.54 -15.10; Hf 0.10 -2.76 -15.10; Hf -2.92 -0.11 -15.10; O -4.02 -6.76 -13.70; O 3.79 6.48 -14.25; O -4.43 -6.33 14.14; Hf 2.26 5.19 -15.10; Hf -5.09 2.54 -15.10; Hf -5.09 -2.75 -15.10; Hf -2.92 -5.40 -15.10"}, "run_times": ["relaxations with the learned potential PET-MAD, which propose the guest's sites, 2 runs (240 to 288 atoms): 350 to 426 s each on 16 vCPUs (AMD EPYC).", "r²SCAN relaxation, 16 runs (240 to 288 atoms): 153 to 1,476 s each on 16 vCPUs (AMD EPYC, Intel Xeon, Intel Xeon Platinum 8488C).", "drawing starts for a learned potential, 2 runs (240 to 288 atoms): 2 to 4 s each on 4 vCPUs (AMD EPYC).", "relaxations with a learned potential, and not DFT, 2 runs (240 to 288 atoms): 3 to 5 s each on one shared H100.", "r²SCAN relaxation (240 atoms): 16 s on one H100.", "r²SCAN relaxation, 2 runs (240 atoms): 15 to 16 s each on one H200.", "r²SCAN single point, with a search for lower electronic states, in the DFT code (240 atoms): 31 s on one H200.", "r²SCAN single point, with a search for lower electronic states, in the DFT code (240 atoms): 734 s on 16 vCPUs (AMD EPYC).", "r²SCAN single point, with a search for lower electronic states, in the DFT code, 5 runs (288 atoms): 613 to 2,520 s each on 32 vCPUs (AMD EPYC, Intel Xeon).", "r²SCAN band edges of the perfect crystal (12 atoms): 5 s on 16 vCPUs (AMD EPYC).", "HSE06 stresses of the perfect crystal, for its lattice, in the DFT code (12 atoms): 42 s on 16 vCPUs (AMD EPYC).", "HSE06 single point, with a search for lower electronic states, in the DFT code, 3 runs (288 atoms): 122 to 124 s each on one H100.", "HSE06 band edges of the perfect crystal (12 atoms): 14 s on 16 vCPUs (AMD EPYC).", "r²SCAN electronic permittivity of the perfect crystal (12 atoms): 29 s on 16 vCPUs (AMD EPYC).", "DD-PBE0 stresses of the perfect crystal, for its lattice, in the DFT code (12 atoms): 34 s on 16 vCPUs (AMD EPYC).", "DD-PBE0 single point, with a search for lower electronic states, in the DFT code, 3 runs (288 atoms): 146 to 155 s each on one H100.", "DD-PBE0 band edges of the perfect crystal (12 atoms): 16 s on 16 vCPUs (AMD EPYC).", "PBEsol stresses of the perfect crystal, for its lattice, in the DFT code (12 atoms): 10 s on 16 vCPUs (AMD EPYC).", "PBEsol single point, with a search for lower electronic states, in the DFT code, 3 runs (288 atoms): 22 to 25 s each on one H100.", "PBEsol band edges of the perfect crystal (12 atoms): 4 s on 16 vCPUs (AMD EPYC).", "r²SCAN single point, with a search for lower electronic states, in the DFT code, 2 runs (288 atoms): 41 to 48 s each on one H100."]}